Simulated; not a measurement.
{"material": "amorphous Ge₃₄Si₁₄S₄₀.₆Se₁₁.₄", "family": "chalcogenide glasses", "design": {"Ge": 34, "As": 0, "Sb": 0, "Si": 14, "Ga": 0, "chalcogens": {"S": 78, "Se": 22}}, "nominal_atomic_percent": {"Ge": 34, "Si": 14, "S": 40.56, "Se": 11.44}, "method": "One small cell of this glass, which a learned potential quenched from the melt. r²SCAN-D3 in the DFT code relaxed the atoms without spin, in a cell whose volume the potential had set, and HSE06 was run on the result. A gap lies between a cell's highest filled and lowest empty levels at Γ. The gap without tail states leaves about four orbitals per hundred atoms out of each band. The formation energy is from the elements' crystals, with no correction. The quench is many orders of magnitude faster than any real melt's, and the glass has no hydrogen or pores, so a deposited film may be denser or lighter. This composition may crystallise or unmix when it is really melted. In tests r²SCAN-D3 lowered the potential's resting cells by 20 to 75 meV/atom, so the potential's structures are approximate.", "check_against_measurements": "None of these values has been checked against measurements.", "atoms_in_the_cell": {"Ge": 27, "S": 32, "Se": 9, "Si": 11}, "shows_crystalline_order": false, "formation_energy_ev_per_atom": -0.287, "r2scan_gap_ev": 0.897, "r2scan_gap_without_tail_states_ev": 1.727, "hse06_gap_ev": 1.241, "hse06_gap_without_tail_states_ev": 2.148, "relaxation": {"converged": true, "steps": 17, "energy_change_ev": -2.894, "largest_force_left_ev_per_angstrom": 0.053}, "structure_from_the_learned_potential": {"cubic_cell_side_angstrom": 12.821, "positions_angstrom": {"Ge": [[9.981, 4.22, 5.418], [10.815, 4.398, 7.802], [0.966, 5.492, 12.172], [9.214, 11.133, 11.434], [6.695, 11.065, 11.493], [4.892, 6.11, 8.802], [12.563, 8.809, 11.684], [10.122, 8.886, 11.689], [2.062, 6.37, 1.525], [4.534, 3.06, 2.015], [4.329, 6.747, 0.388], [12.03, 4.435, 4.018], [0.542, 7.105, 10.09], [1.155, 10.247, 8.224], [4.974, 3.22, 11.201], [7.868, 4.679, 4.16], [12.057, 7.497, 6.312], [8.617, 7.425, 0.292], [11.477, 0.585, 5.682], [11.481, 6.598, 8.63], [8.619, 12.3, 2.576], [7.386, 6.274, 2.281], [1.211, 3.593, 10.108], [1.109, 8.611, 0.92], [9.21, 0.223, 9.762], [9.414, 7.423, 9.742], [7.622, 0.63, 4.915]], "S": [[6.672, 9.639, 9.624], [7.678, 12.648, 8.077], [4.714, 1.951, 6.406], [2.238, 11.812, 3.834], [3.261, 4.928, 7.597], [9.91, 9.862, 8.049], [12.792, 3.085, 7.873], [0.1, 9.803, 5.979], [6.694, 8.98, 0.093], [7.267, 9.713, 6.229], [6.699, 2.635, 3.574], [2.938, 9.995, 0.802], [6.296, 5.138, 5.744], [1.302, 3.687, 1.039], [11.578, 5.689, 0.273], [3.085, 10.873, 7.053], [3.56, 4.03, 3.894], [8.697, 9.992, 2.736], [10.936, 12.375, 3.542], [8.272, 6.786, 7.767], [0.556, 0.346, 1.228], [3.076, 8.743, 4.171], [10.743, 2.542, 1.55], [11.245, 12.766, 8.723], [10.14, 12.337, 0.341], [5.426, 11.188, 2.661], [10.109, 7.812, 5.086], [9.529, 1.94, 5.536], [0.056, 11.06, 11.476], [5.759, 5.028, 1.181], [12.751, 1.932, 11.078], [6.05, 7.832, 3.262]], "Se": [[2.126, 7.974, 8.591], [3.837, 5.475, 11.086], [6.276, 3.835, 9.107], [8.201, 5.951, 11.271], [9.623, 2.978, 9.429], [0.285, 2.209, 4.331], [12.229, 9.774, 2.099], [0.659, 6.057, 4.988], [3.226, 1.964, 9.689]], "Si": [[12.147, 11.54, 0.604], [11.658, 1.921, 9.304], [3.423, 10.372, 2.827], [5.249, 3.478, 5.001], [8.933, 8.473, 6.695], [4.315, 3.196, 8.094], [7.847, 10.554, 8.115], [12.132, 4.18, 1.622], [2.108, 10.281, 5.314], [11.986, 1.156, 2.601], [6.706, 9.531, 2.202]]}}, "structure_relaxed_by_dft": {"cubic_cell_side_angstrom": 12.821, "positions_angstrom": {"Ge": [[9.865, 4.507, 5.664], [11.264, 4.453, 7.759], [1.299, 5.505, 11.856], [8.919, 11.057, 11.211], [6.43, 10.93, 11.555], [5.07, 6.32, 8.738], [12.463, 8.817, 11.737], [9.989, 8.878, 11.466], [2.028, 6.087, 1.376], [4.607, 3.001, 1.936], [4.605, 6.672, 0.669], [11.712, 4.727, 3.965], [0.836, 7.318, 10.196], [1.29, 10.35, 8.474], [5.488, 3.579, 11.143], [8.016, 4.176, 3.937], [12.16, 7.57, 6.268], [8.482, 7.477, 0.099], [11.626, 0.978, 6.192], [11.877, 6.662, 8.64], [8.388, 12.301, 1.686], [7.696, 6.226, 2.283], [1.391, 3.707, 10.046], [0.648, 8.256, 1.127], [8.919, 0.388, 9.784], [9.607, 7.103, 9.757], [8.204, 0.628, 5.09]], "S": [[6.642, 9.632, 9.555], [7.633, 12.604, 7.857], [4.526, 1.888, 6.515], [2.141, 11.605, 3.807], [3.377, 5.097, 7.581], [9.879, 9.883, 7.955], [12.782, 2.642, 7.563], [0.196, 9.749, 6.201], [6.443, 8.819, 12.799], [7.211, 9.545, 6.157], [6.173, 1.921, 3.485], [2.696, 9.414, 0.96], [6.378, 4.782, 5.423], [1.166, 3.894, 1.612], [11.691, 5.655, 12.625], [3.002, 11.218, 7.111], [3.473, 3.822, 3.776], [8.533, 10.097, 2.423], [10.062, 0.024, 3.447], [8.299, 6.798, 7.921], [0.178, 0.357, 1.542], [3.203, 8.626, 4.498], [10.502, 2.826, 1.329], [11.086, 12.796, 8.922], [10.127, 12.29, 0.049], [5.201, 10.983, 2.586], [10.196, 7.794, 5.107], [9.529, 2.186, 6.222], [0.23, 11.02, 11.727], [6.111, 4.873, 1.201], [0.285, 1.875, 11.039], [6.211, 7.709, 3.24]], "Se": [[2.609, 8.339, 9.046], [4.155, 5.713, 11.142], [6.448, 3.994, 8.801], [8.258, 5.756, 11.277], [10.16, 3.456, 9.62], [12.7, 2.414, 4.247], [11.943, 9.783, 2.286], [0.639, 6.157, 4.855], [3.535, 2.29, 9.953]], "Si": [[12.045, 11.449, 0.712], [11.807, 1.879, 9.425], [3.273, 10.048, 2.884], [5.114, 3.164, 4.892], [8.939, 8.432, 6.711], [4.391, 3.337, 8.07], [7.776, 10.517, 8.011], [11.956, 4.434, 1.482], [2.203, 10.257, 5.447], [11.473, 1.41, 2.581], [6.571, 9.434, 2.088]]}}, "run_times": ["a learned potential's quench at 0.5 K/ps in LAMMPS, 4 melts to a run, 4 runs (399 to 401 atoms): 5,073 to 5,360 s each on 4 vCPUs (Intel Xeon).", "a learned potential's quench of 6 small cells in LAMMPS (79 atoms): 214 s on 4 vCPUs (Intel Xeon).", "r²SCAN-D3 relaxation, 6 runs (78 to 79 atoms): 92 to 233 s each on 16 vCPUs (AMD EPYC, Intel Xeon).", "r²SCAN-D3 single point, 6 runs (78 to 79 atoms): 8 to 17 s each on 16 vCPUs (AMD EPYC, Intel Xeon).", "HSE06 single point, 6 runs (78 to 79 atoms): 40 to 47 s each on 16 vCPUs (Intel Xeon)."]}